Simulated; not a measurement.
{"material": "P2₁ Te₂O₅(001) on C2/c Nb₂O₅(100)", "family": "junctions of semiconductors and insulators", "design": {"substrate": "Nb2O5", "film": "Te2O5", "fit": 1}, "method": "One abrupt interface between two stoichiometric slabs in vacuum, at 0 K, with the film strained to the substrate. Indices are on the axes of each space group's standard setting. Each crystal was relaxed beforehand in r²SCAN+rVV10 in VASP. The learned potential PET-MAD ranked its faces and endings, and with D3 chose the arrangement, and but for magnetic metals and some other magnets set the film's thinning and inner displacements and each slab's far face, which DFT holds as they are. r²SCAN+rVV10 in our DFT code (PAW, 480 eV, dipole correction) relaxed up to 6 Å on each side of the interface, and the same atoms of each slab alone, for up to three pairs of endings. The values are those of the pair with the highest work of separation less the cost of its two cuts, which is the potential's less what the bare slabs gain in DFT. Band edges are those of the unstrained bulk crystals in HSE06, plus any spin–orbit shift from r²SCAN in VASP, lined up by the atoms' potentials in each slab's middle, and followed to the interface along any field there.", "check_against_measurements": {"summary": "The valence offsets were compared with published measurements on 103 pairs, whatever face was measured, and the conduction offsets on 40, many of them derived from measured gaps. They were 0.91 and 0.93 eV off (root mean square). Half of the valence offsets were within 0.38 eV, but 19 missed by over 1 eV, and the worst by 3.9 eV. Sorted afterwards, those with a face that is said to be made neutral by a partly filled plane, or with a warning of a field, did no better than predicting no change, and those with a gap of over 6 eV were about 1.2 eV off. The work and the dipole are unchecked. About a fifth of the library was added after this comparison: most of its magnets, ordered alloys and semimetals, every crystal of over 24 atoms, and those with Pr, Nd or a noble gas.", "properties": {"valence offset": {"bar": "missed, with a mean error in a change of 0.92 eV, against a bar of 0.35 and 1.76 for predicting no change", "least_change_taken_as_resolved": "0.95 eV"}, "conduction offset": {"bar": "missed, with a mean error in a change of 0.70 eV, against a bar of 0.35 and 1.42 for predicting no change", "least_change_taken_as_resolved": "0.95 eV"}}}, "known_limit": "Our DFT code often warns that a k-mesh, which is shifted off Γ, lacks the crystal's symmetry. For 107 bulk crystals with that warning, the HSE06 gaps were within 0.1 eV of VASP's. Its effect on the slabs is untested.", "warnings": ["Nothing tests how far the two crystals would react in time, or whether this interface could be grown. Other faces, endings or oxygen contents can give very different values."], "caution": "Some of these results are doubtful; see the notes after them.", "substrate": {"formula": "Nb2O5", "space_group": "C2/c", "lattice_lengths_A": [12.77, 4.868, 5.545], "face": "(100)", "cells_in_the_ending": 1, "outer_planes_before_relaxing": "O₂, Nb₂ at 0.8 Å, O₂ at 1.2 Å, O₂ at 2.5 Å", "on_the_relaxed_bare_face": "each element's outermost atom lies at a depth of 0.0 Å for O and 0.8 Å for Nb", "hse06_gap_eV": 4.11, "r2scan_rvv10_gap_without_spin_orbit_coupling_eV": 3.09, "spin_orbit_coupling_included": true, "bare_ionisation_energy_eV": 8.83, "bare_electron_affinity_eV": 4.72}, "film": {"formula": "Te2O5", "space_group": "P2_1", "lattice_lengths_A": [5.371, 4.681, 7.903], "face": "(001)", "cells_in_the_ending": 1, "outer_planes_before_relaxing": "O, Te at 0.8 Å, O₂ at 2.1 Å, O₂ at 3.0 Å (the cut goes through a plane of O₂, and leaves it partly filled, with O)", "on_the_relaxed_bare_face": "each element's outermost atom lies at a depth of 0.0 Å for O and 0.9 Å for Te", "note": "The lattice lengths are the unstrained crystal's, and the bare levels the strained film's.", "hse06_gap_eV": 3.33, "r2scan_rvv10_gap_without_spin_orbit_coupling_eV": 2.56, "spin_orbit_coupling_included": true, "bare_ionisation_energy_eV": 8.39, "bare_electron_affinity_eV": 5.06}, "fit": "1 cell of Te₂O₅(001) on 1 of Nb₂O₅(100), with [010] along [010], in 27.0 Å² and 84 atoms; the film is strained by +4.0% and +3.2% in the plane and −1.3% along its normal", "values": {"valence_offset_eV": 0.27, "conduction_offset_eV": -0.51, "work_of_separation_J_per_m2": 1.12, "shortest_distance_across_A": 2.04, "interface_dipole_eV": -0.17, "alignment": "straddling (type I), with the lower conduction edge in Te₂O₅ and the higher valence edge in Te₂O₅"}, "standard_errors": {}, "definitions": {"valence_offset_eV": "The film's valence edge less the substrate's.", "conduction_offset_eV": "The film's conduction edge less the substrate's.", "work_of_separation_J_per_m2": "The energy to part the interface into two relaxed slabs, with the film still strained.", "shortest_distance_across_A": "The shortest distance between an atom of the substrate and one of the film.", "interface_dipole_eV": "How far joining raises the film's levels against the substrate's, from where a common vacuum level puts them."}, "search": ["the learned potential PET-MAD, with D3's dispersion, relaxed 32 placings, and has a work of separation of 1.07 J/m² for this one", "Nb₂O₅ ends, before relaxing and in one cell of its face, in O₂, Nb₂ at 0.8 Å, O₂ at 1.2 Å, O₂ at 2.5 Å", "Te₂O₅ ends, before relaxing and in one cell of its face, in O, Te at 0.8 Å, O₂ at 2.1 Å, O₂ at 3.0 Å (the cut goes through a plane of O₂, and leaves it partly filled, with O)", "Te₂O₅ is chiral, and the search may have laid it in either hand"], "other_endings": [], "bonding": "shortest distance across 2.04 Å (O–Nb, the film's atom first); contacts within 1.17 times their covalent radii and 0.7 Å of both atoms' shortest: O–Nb 3.7 per nm² at 2.04 Å, Te–O 3.7 per nm² at 2.34 Å", "structure": {"cell_A": [[4.868, 0.0, 0.0], [0.0, 5.545, 0.0], [0.0, 0.0, 56.0]], "symbols": "O O Nb Nb O O O O O O Nb Nb O O O O Nb Nb O O O O O O Nb Nb O O O O Nb Nb O O O O O O Nb Nb O O O Te O O O O Te Te O O O O Te O O Te O O O O Te Te O O O O Te O O Te O O O O Te Te O O O O Te O", "substrate_atoms": 42, "positions_from_the_learned_potential_A": [[0.14, 5.12, 7.26], [4.73, 2.35, 7.26], [1.08, 3.54, 8.06], [3.78, 0.77, 8.06], [2.33, 2.12, 8.05], [2.54, 4.9, 8.04], [4.35, 0.87, 9.85], [0.51, 3.64, 9.85], [2.71, 2.78, 11.19], [2.15, 0.01, 11.19], [3.68, 1.32, 11.59], [1.18, 4.09, 11.59], [4.52, 4.97, 12.4], [0.35, 2.2, 12.4], [2.79, 1.14, 13.49], [2.08, 3.91, 13.49], [3.61, 4.81, 14.3], [1.26, 2.03, 14.3], [4.59, 3.34, 14.68], [0.28, 0.57, 14.68], [1.95, 2.5, 16.02], [2.92, 5.27, 16.02], [0.28, 4.43, 17.36], [4.59, 1.66, 17.36], [1.26, 2.97, 17.75], [3.61, 0.19, 17.75], [2.08, 1.09, 18.56], [2.79, 3.86, 18.56], [0.34, 2.8, 19.66], [4.51, 0.02, 19.65], [1.2, 0.92, 20.42], [3.71, 3.7, 20.54], [2.14, 5.0, 20.84], [2.69, 2.24, 20.88], [4.3, 4.14, 22.25], [0.42, 1.31, 22.16], [2.73, 0.42, 23.69], [2.28, 3.04, 23.79], [3.66, 4.19, 24.14], [1.16, 1.38, 23.85], [4.83, 2.8, 24.72], [0.37, 0.0, 24.93], [0.29, 5.22, 48.74], [3.75, 0.18, 47.76], [4.61, 1.52, 46.59], [3.85, 4.26, 46.46], [1.82, 0.11, 45.54], [1.8, 2.87, 45.48], [0.56, 1.5, 44.88], [2.98, 4.25, 44.74], [4.24, 2.87, 44.12], [4.28, 0.09, 44.1], [1.5, 1.43, 43.21], [2.21, 4.26, 43.0], [1.21, 0.1, 41.84], [2.85, 0.55, 41.08], [0.42, 1.84, 40.91], [3.65, 2.28, 40.15], [4.65, 3.67, 38.99], [3.93, 0.88, 38.83], [1.9, 2.28, 37.93], [1.82, 5.05, 37.89], [0.6, 3.66, 37.31], [3.04, 0.86, 37.15], [4.26, 5.02, 36.57], [4.34, 2.23, 36.54], [1.49, 3.63, 35.63], [2.21, 0.85, 35.48], [1.21, 2.24, 34.31], [2.85, 2.68, 33.55], [0.42, 3.98, 33.38], [3.65, 4.41, 32.62], [4.61, 0.24, 31.4], [3.93, 3.07, 31.25], [1.83, 4.4, 30.34], [1.83, 1.6, 30.33], [0.56, 0.25, 29.69], [3.0, 3.0, 29.57], [4.26, 1.65, 28.96], [4.24, 4.4, 28.89], [1.42, 0.23, 27.94], [2.09, 2.95, 27.92], [1.2, 4.28, 26.72], [2.89, 4.58, 25.97]], "relaxed_positions_A": [[0.14, 5.12, 7.26], [4.73, 2.35, 7.26], [1.08, 3.54, 8.06], [3.78, 0.77, 8.06], [2.33, 2.12, 8.05], [2.54, 4.9, 8.04], [4.35, 0.87, 9.85], [0.51, 3.64, 9.85], [2.71, 2.78, 11.19], [2.15, 0.01, 11.19], [3.68, 1.32, 11.59], [1.18, 4.09, 11.59], [4.52, 4.97, 12.4], [0.35, 2.2, 12.4], [2.79, 1.14, 13.49], [2.08, 3.91, 13.49], [3.61, 4.81, 14.3], [1.26, 2.03, 14.3], [4.59, 3.34, 14.68], [0.28, 0.57, 14.68], [1.95, 2.5, 16.02], [2.92, 5.27, 16.02], [0.28, 4.43, 17.36], [4.59, 1.66, 17.36], [1.26, 2.97, 17.75], [3.61, 0.19, 17.75], [2.08, 1.09, 18.56], [2.79, 3.86, 18.56], [0.34, 2.8, 19.66], [4.51, 0.03, 19.65], [1.2, 0.93, 20.42], [3.71, 3.7, 20.52], [2.15, 5.01, 20.84], [2.68, 2.25, 20.88], [4.33, 4.14, 22.23], [0.41, 1.33, 22.16], [2.72, 0.38, 23.67], [2.34, 2.99, 23.76], [3.64, 4.26, 24.08], [1.11, 1.44, 23.86], [4.87, 2.79, 24.7], [0.36, -0.03, 24.91], [0.28, 5.21, 48.68], [3.73, 0.18, 47.7], [4.6, 1.52, 46.53], [3.84, 4.25, 46.4], [1.81, 0.1, 45.48], [1.78, 2.86, 45.42], [0.55, 1.49, 44.82], [2.97, 4.25, 44.68], [4.23, 2.86, 44.06], [4.26, 0.09, 44.04], [1.49, 1.43, 43.14], [2.2, 4.26, 42.94], [1.2, 0.09, 41.78], [2.84, 0.54, 41.02], [0.41, 1.84, 40.85], [3.64, 2.27, 40.08], [4.64, 3.66, 38.93], [3.92, 0.88, 38.77], [1.89, 2.28, 37.87], [1.81, 5.04, 37.82], [0.59, 3.65, 37.25], [3.03, 0.86, 37.09], [4.25, 5.01, 36.51], [4.33, 2.23, 36.47], [1.47, 3.63, 35.57], [2.2, 0.85, 35.41], [1.2, 2.23, 34.25], [2.84, 2.68, 33.49], [0.41, 3.97, 33.32], [3.64, 4.41, 32.55], [4.62, 0.21, 31.34], [3.92, 3.07, 31.2], [1.87, 4.4, 30.3], [1.82, 1.6, 30.28], [0.57, 0.24, 29.65], [3.01, 2.98, 29.53], [4.24, 1.61, 28.92], [4.27, 4.37, 28.87], [1.41, 0.21, 27.9], [2.11, 2.94, 27.9], [1.19, 4.25, 26.69], [2.86, 4.54, 25.95]], "largest_force_eV_per_A": 0.13}, "notes_on_the_results": {"warnings": ["Te₂O₅'s bare levels, and so the dipole, are those of its partly filled plane, and may be far from a real surface's. So may the line-up, where the crystals hardly bond."]}, "run_times": ["structure search with the learned potential PET-MAD and D3 (84 atoms): 232 s on 16 vCPUs (AMD EPYC).", "r²SCAN+rVV10 potentials and edges of a bulk crystal in our DFT code, 2 runs (14 atoms): 8 to 13 s each on 16 vCPUs (AMD EPYC, Intel Xeon).", "HSE06 band edges of a bulk crystal in our DFT code, 2 runs (14 atoms): 17 to 19 s each on 16 vCPUs (AMD EPYC, Intel Xeon).", "r²SCAN+rVV10 relaxation of a slab in our DFT code, 3 runs (42 to 84 atoms): 69 to 609 s each on 16 vCPUs (Intel Xeon).", "r²SCAN+rVV10 single point of a slab in our DFT code, 3 runs (42 to 84 atoms): 32 to 69 s each on 16 vCPUs (AMD EPYC, Intel Xeon)."]}